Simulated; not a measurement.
{"property": "cleavage with guests", "host": "Cu", "host_structure": "fcc", "plane": "(1 0 0)", "guest": "Ti on Cu sites", "coverage": "3.92 per nm², which is 1 in 4 of the plane's own cells", "series": ["The cleavage of fcc Cu on (1 0 0), with guests on Cu sites, 1 in 4 cells", "The cleavage of fcc Cu on (1 0 0), with Ti on Cu sites"], "definition": "The guests lie in an ordered sheet at the cut. The work of separation is the energy to part the crystal at a cut, per unit area, and so is the sum of the two new faces' energies. The rigid one moves the two sides apart with no atom relaxed, and the traction is its slope with the opening. The relaxed work's change for each guest is the guest's energy on the new face less that in the crystal, which is the segregation energy in Rice and Wang's theory of embrittlement. A negative one weakens the crystal. The number of guests is fixed, as in a fast fracture, and every cell is neutral. The relaxed work takes them from their lowest form in the crystal to their lowest on a face, and the rigid one parts the crystal as it has relaxed around them. The rigid values are those of one cut. The cut one layer further along, or one that leaves the guests on the other half, can be weaker. Other defects of the same atoms in the crystal, such as an interstitial guest beside a vacancy, weren't searched, and may be lower. The z axis is the plane's normal, so a slab's upper face is (1 0 0).", "method": "r²SCAN in VASP 6.6.1 (a patched build), on 32 sites that are 14.3 Å thick, in a cell of 5.05 × 5.05 Å, with about 12.5 Å of vacuum once they're apart. The learned potential PET-MAD ranked the plane's cuts, of which r²SCAN's lowest was taken, and searched the clean faces for a reconstruction in this cell. It then relaxed the guest from the faces' outermost Cu sites, and from each sort of Cu site in the crystal, in 22 relaxations. r²SCAN relaxed the lowest forms, and every value and structure here is DFT's. In the crystal the plane's lattice and the cell's lean were held, and its height relaxed on the coarser mesh, so the traction at no opening isn't quite zero. Moments were tried with the guest in the crystal and on a face. Proposed forms in which a layer peels off, or a whole dense plane of a clean face slides onto other sites, were left out, since in a metastable crystal they begin another phase. The slab's middle, with 8 of its atoms, was held as in the crystal. The rest was relaxed on 36 k-points, and the energy is on 121 k-points, with Methfessel–Paxton smearing of 0.3 eV and, where its faces differ, a dipole correction. A relaxation had that only if the slab has a gap and its two vacuum levels differ by over 1 eV. The closed cell has the same points in the plane, and its cut was opened by lengthening its third vector, with fewer points along that as it opens, which can move the curve's tail by up to 3% of the work. All values are from plane waves to 600 eV and the PAW datasets Cu_GW and Ti_sv_GW. Stresses were corrected for the basis's Pulay stress. The clean cells were run without spin. PBEsol, RPBE and r²SCAN+rVV10 repeated the key energies, and the traction at r²SCAN's peak, as single points on its structures, strained to their own lattices, but for r²SCAN+rVV10, which is on r²SCAN's. The other functionals had the starting moments of r²SCAN's magnetic states, and tried no others. Bader's charges are from critic2. Neighbours are listed out to 3.08 Å, or to 1.22 times the nearest one's distance if that is more, and gaps are those on the k-mesh. There is no spin–orbit coupling, zero-point motion or temperature.", "known_errors": "On the cases calculated so far, the main method missed its check against published measurements, most of them taken from abstracts or at second hand: against solutes' measured enthalpies of segregation to elements' surfaces, the sign was right in 63 of 69. The size was off by 85% (0.33 eV) at the median of 30, and typically 1.7 times the measured one, and the order was right in 87% of the pairs whose measurements differ by over 30%. In a few tests, a finer k-mesh, a thicker slab or single points in a second code, our DFT code, moved a guest's change in the relaxed work by about 0.01 eV, or under 1% of its cell's work. A harder search of 9 random cases moved none by over 0.01 eV. Those forms are included, but a face, or a guest on a site, may have a lower one too. The changes in the rigid work and the traction depend far more on the guest's form, and on how it lies to the cut: with N in AlN, two equally low forms give the first as 0.0 and −1.0 eV. ", "doubts": ["Some of these results are doubtful; see the notes after them."], "change_in_the_relaxed_work_eV_per_guest": {"r2SCAN": 0.06, "PBEsol": 0.25, "RPBE": 0.37, "r2SCAN+rVV10": 0.02}, "agreement_on_that_change": "A method is within 0.03 eV of zero, so the sign is unsure. The methods span 0.35 eV, or 200% of their mean size.", "change_in_the_relaxed_work_percent": {"r2SCAN": 1.1, "PBEsol": 4.3, "RPBE": 8.7, "r2SCAN+rVV10": 0.3}, "change_in_the_rigid_work_eV_per_guest": {"r2SCAN": 0.31, "PBEsol": 0.42, "RPBE": 0.49, "r2SCAN+rVV10": 0.29}, "change_in_the_peak_traction_percent": {"r2SCAN": 0.8, "PBEsol": 1.9, "RPBE": 4.4, "r2SCAN+rVV10": 0.6}, "agreement_on_the_traction's_change": "A method is within 1.5 percentage points of zero, so the sign is unsure. The methods span 3.8 percentage points, or 197% of their mean size.", "relaxed_work_of_separation_J_per_m2": {"with_guests": {"r2SCAN": 3.52, "PBEsol": 3.8, "RPBE": 2.71, "r2SCAN+rVV10": 4.08}, "clean": {"r2SCAN": 3.48, "PBEsol": 3.64, "RPBE": 2.49, "r2SCAN+rVV10": 4.07}}, "peak_traction_GPa": {"with_guests": {"r2SCAN": 23.7, "PBEsol": 25.4, "RPBE": 19.0, "r2SCAN+rVV10": 25.4}, "clean": {"r2SCAN": 23.5, "PBEsol": 24.9, "RPBE": 18.2, "r2SCAN+rVV10": 25.2}}, "cut": {"bonds_broken_in_the_cell": "16 Cu–Cu of 2.53 Å", "outermost_atoms": "4 Cu on both faces", "gap_between_its_atomic_planes_ang": 1.79}, "perfect_crystal_r2SCAN": {"space_group": "Fm-3m (225)", "conventional_cell_to_which_the_indices_refer": {"a_ang": 3.573}, "atoms": [{"element": "Cu", "neighbours_ang": "12 Cu at 2.527", "bader_charge_e": 0.0}]}, "guest_in_the_crystal_r2SCAN": {"distance_from_the_cut's_middle_ang": 0.93, "neighbours_ang": "4 Cu at 2.527, 8 Cu at 2.591", "bader_charge_e": 1.34, "expansion_along_the_normal_ang": 0.19, "starts_on_the_coarser_mesh": [{"start": "one of the search's", "ended": "as the one given"}], "structure": {"cell_ang": [[5.053, 0.0, 0.0], [0.0, 5.053, 0.0], [0.0, 0.0, 14.486]], "atoms_ang": ["Cu 1.278 1.278 0.952", "Cu 2.527 2.527 2.793", "Cu 3.794 3.794 4.549", "Cu 5.053 5.053 6.338", "Cu 6.313 6.313 8.127", "Cu 7.580 7.580 9.883", "Cu 8.829 8.829 11.724", "Cu 1.278 3.775 0.952", "Cu 2.527 5.053 2.752", "Cu 3.794 6.313 4.549", "Cu 5.053 7.580 6.338", "Cu 6.313 8.847 8.127", "Cu 7.580 10.107 9.924", "Cu 8.829 11.385 11.724", "Cu 10.107 12.634 13.581", "Cu 3.775 1.278 0.952", "Cu 5.053 2.527 2.752", "Cu 6.313 3.794 4.549", "Cu 7.580 5.053 6.338", "Cu 8.847 6.313 8.127", "Cu 10.107 7.580 9.924", "Cu 11.385 8.829 11.724", "Cu 12.634 10.107 13.581", "Cu 3.775 3.775 0.952", "Cu 5.053 5.053 2.734", "Cu 6.313 6.313 4.549", "Cu 7.580 7.580 6.338", "Cu 8.847 8.847 8.127", "Cu 10.107 10.107 9.941", "Cu 11.385 11.385 11.724", "Cu 12.634 12.634 13.581", "Ti 10.107 10.107 13.581"]}}, "guest_on_a_face_r2SCAN": {"face": "upper", "height_over_the_host's_outermost_atom_ang": 0.3, "neighbours_ang": "4 Cu at 2.558, 4 Cu at 2.749", "bader_charge_e": 1.2, "moment_muB": 1.17, "work_function_eV": {"upper_face": 3.92, "lower_face": 4.54}, "moment_muB_per_cell": 1.85, "starts_on_the_coarser_mesh": [{"start": "one of the search's", "energy_eV": 0.18, "face": "upper", "height_over_the_host's_outermost_atom_ang": 0.21, "neighbours_ang": "4 Cu at 2.548, 4 Cu at 2.698"}, {"start": "a trial of moments", "ended": "as the one given"}], "structure": {"cell_ang": [[5.053, 0.0, 0.0], [0.0, 5.053, 0.0], [0.0, 0.0, 25.0]], "atoms_ang": ["Cu 1.264 1.265 6.296", "Cu 2.526 2.527 8.027", "Cu 3.791 3.791 9.821", "Cu 5.053 5.054 11.610", "Cu 6.317 6.317 13.397", "Cu 7.580 7.580 15.176", "Cu 8.849 8.849 16.978", "Cu 1.264 3.789 6.296", "Cu 2.526 5.054 8.026", "Cu 3.791 6.316 9.821", "Cu 5.053 7.580 11.610", "Cu 6.317 8.844 13.397", "Cu 7.580 10.107 15.183", "Cu 8.849 11.365 16.978", "Cu 10.107 12.634 18.676", "Cu 3.789 1.265 6.296", "Cu 5.053 2.527 8.026", "Cu 6.316 3.791 9.821", "Cu 7.580 5.054 11.610", "Cu 8.843 6.317 13.397", "Cu 10.107 7.580 15.183", "Cu 11.364 8.849 16.978", "Cu 12.633 10.107 18.676", "Cu 3.789 3.789 6.296", "Cu 5.053 5.054 8.023", "Cu 6.316 6.316 9.821", "Cu 7.580 7.580 11.610", "Cu 8.843 8.844 13.397", "Cu 10.107 10.107 15.190", "Cu 11.364 11.365 16.978", "Cu 12.633 12.634 18.777", "Ti 10.107 10.107 19.074"]}}, "clean_slab_r2SCAN": {"work_function_eV": 4.56, "largest_move_from_the_crystal's_sites_ang": 0.03}, "rigid_opening_with_guests_r2SCAN": {"columns": ["opening_ang", "energy_J_per_m2", "traction_GPa", "largest_moment_muB"], "rows": ["0 | 0.0 | 0.58 | –", "0.25 | 0.26 | 17.8 | –", "0.45 | 0.65 | 22.7 | 0.67", "0.65 | 1.12 | 23.7 | 0.75", "0.9 | 1.694 | 21.8 | 0.82", "1.4 | 2.595 | 14.1 | 0.9", "2.2 | 3.326 | 5.4 | 0.99", "apart | 3.709 | – | 1.04"]}, "rigid_opening_clean_r2SCAN": {"columns": ["opening_ang", "energy_J_per_m2", "traction_GPa"], "rows": ["0 | 0.0 | 0.1", "0.25 | 0.249 | 17.7", "0.45 | 0.664 | 22.7", "0.58 | 0.967 | 23.5", "0.65 | 1.13 | 23.3", "0.9 | 1.684 | 20.7", "1.4 | 2.515 | 12.8", "2.2 | 3.167 | 4.8", "apart | 3.513 | –"]}, "notes_on_the_results": {"doubts": ["From either of two starts, a single point for PBEsol's value kept under half the moments of the state that it repeats, so it may be another magnetic state's."]}, "run_times": ["r²SCAN relaxation of the crystal, in VASP (1 atoms): 227 s on 16 vCPUs (AMD EPYC).", "a search of cuts and their faces on the learned potential PET-MAD (8 atoms): 60 s on 16 vCPUs (AMD EPYC).", "r²SCAN relaxation of a slab, in VASP (8 atoms): 139 s on 16 vCPUs (AMD EPYC).", "r²SCAN relaxation of a slab, from a shake, in VASP (8 atoms): 301 s on 16 vCPUs (AMD EPYC).", "a search of faces in a wider cell on the learned potential PET-MAD (32 atoms): 388 s on 16 vCPUs (AMD EPYC).", "r²SCAN relaxation of a slab, in VASP, 3 runs (32 atoms): 767 to 3,071 s each on 32 vCPUs (AMD EPYC, Intel Xeon).", "r²SCAN relaxation of a slab, from a shake, in VASP (32 atoms): 2,096 s on 32 vCPUs (AMD EPYC).", "a search of a guest's sites on the learned potential PET-MAD (32 atoms): 69 s on 16 vCPUs (Intel Xeon).", "r²SCAN single point of the closed cell, in VASP, 3 runs (32 atoms): 682 to 982 s each on 32 vCPUs (AMD EPYC).", "r²SCAN single point of a slab, in VASP, 4 runs (32 atoms): 613 to 3,340 s each on 32 vCPUs (AMD EPYC, Intel Xeon).", "r²SCAN single point of a partly opened cut, in VASP, 13 runs (32 atoms): 439 to 2,884 s each on 32 vCPUs (AMD EPYC, Intel Xeon).", "PBEsol relaxation of the crystal, in VASP (1 atoms): 38 s on 16 vCPUs (AMD EPYC).", "PBEsol single point of the closed cell, in VASP, 2 runs (32 atoms): 482 to 514 s each on 32 vCPUs (AMD EPYC).", "PBEsol single point of a slab, in VASP, 5 runs (32 atoms): 492 to 2,244 s each on 32 vCPUs (AMD EPYC).", "PBEsol single point of a partly opened cut, in VASP, 3 runs (32 atoms): 432 to 1,647 s each on 32 vCPUs (AMD EPYC, Intel Xeon).", "RPBE relaxation of the crystal, in VASP (1 atoms): 43 s on 16 vCPUs (AMD EPYC).", "RPBE single point of the closed cell, in VASP, 2 runs (32 atoms): 410 to 541 s each on 32 vCPUs (AMD EPYC, Intel Xeon).", "RPBE single point of a slab, in VASP, 4 runs (32 atoms): 596 to 1,390 s each on 32 vCPUs (AMD EPYC, Intel Xeon).", "RPBE single point of a partly opened cut, in VASP, 2 runs (32 atoms): 307 to 1,563 s each on 32 vCPUs (AMD EPYC, Intel Xeon).", "r²SCAN+rVV10 single point of the closed cell, in VASP, 2 runs (32 atoms): 829 to 935 s each on 32 vCPUs (AMD EPYC).", "r²SCAN+rVV10 single point of a slab, in VASP, 4 runs (32 atoms): 971 to 3,028 s each on 32 vCPUs (AMD EPYC, Intel Xeon).", "r²SCAN+rVV10 single point of a partly opened cut, in VASP, 2 runs (32 atoms): 972 to 2,576 s each on 32 vCPUs (AMD EPYC, Intel Xeon).", "r²SCAN relaxation of the crystal with its guest, in VASP (32 atoms): 829 s on 32 vCPUs (AMD EPYC).", "r²SCAN trial of moments, in VASP (32 atoms): 1,714 s on 32 vCPUs (AMD EPYC)."]}